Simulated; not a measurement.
{"property": "how strain changes a point defect's energies", "host": "θ-Al2O3", "formula": "Al2O3", "defect": "N on a site of O paired with Si on a site of Al", "symbol": "N_O–Si_Al", "method": "Plane-wave PAW DFT, in a supercell of 190 sites with one k-point away from Γ, Gaussian smearing of 0.01 eV and no symmetry, at 0 K and without vibrations, dispersion or spin–orbit coupling. Each charge starts from its own lowest site, structure and spin, which a search of many sites, rebonded shapes and random moves had found in r²SCAN and HSE06, without strain and with an older build. HSE06 relaxed the atoms to 0.005 eV/Å without strain, and to 0.01 at each strain of the series. DD-r²SCAN and r²SCAN each moved the atoms again, without strain. Each method has its own lattice and elastic constants, and its cutoff's middle is 510 eV in HSE06, 570 eV in DD-r²SCAN and 570 eV in r²SCAN. DD-r²SCAN is a dielectric-dependent global hybrid on r²SCAN, whose 33.2% of exact exchange is the inverse of r²SCAN's optical permittivity. Each relaxed cell was searched for lower electronic states, with an open shell's net spin held. A strained one starts from the unstrained structure and magnetic order, so another form may come lower under strain. Dipoles come from the stress less the perfect supercell's, averaged over the defect's own symmetry. Charged formation energies have Kumagai and Oba's correction, with r²SCAN's static permittivity and its slope in the strain. Their dipoles take the band edge's own slope, in place of the program's estimated offset.", "known_error": "Against measurements, and as a share of their mean size, HSE06 missed the volumes of 12 dopants in Si, Ge, GaAs and diamond by 20% on average, the pressure shifts of 16 levels in Si, Ge, GaAs and InP by 19%, and the traceless dipoles of 6 defects in Si and diamond by 26%, with every clear sign right. Most of those levels' shifts are largely the band's own. No other host was checked, and so no oxide or nitride.", "definitions": "Strain and stress are positive in tension. The conventional cell's a lies along x and its b in the plane of x and y, and tensors are listed as xx, yy, zz, yz, xz and xy. The elastic dipole is minus the formation energy's slope in the strain, with the atoms' chemical potentials fixed. The relaxation volume is that energy's slope in the pressure, where 1 Å³ is 6.24 meV/GPa. It's the crystal's change of volume at a fixed number of sites. An atom's listed neighbours are only its nearest, and may leave out bonds that are over about a tenth longer. A charged defect's values depend on where its electrons go, and have the Fermi level tied to the valence band's top unless they name the conduction band. Where a strain splits either edge, dipoles and slopes take its mean, while the series takes the highest valence state and the lowest conduction one. Under biaxial strain the crystal is a film on the named plane with a free face, and under uniaxial stress a bar along the named direction with free sides, both by linear elasticity. The values hold only for the printed form and its copies under the host's symmetry. Any form on an unlike site or along an unlike bond wasn't strained, though it can lie close in energy and have slopes of the other sign.", "notes": ["At the charge +2: In the search this pair lay above its separated parts at every Fermi level, so it isn't bound, and would last only while they can't move.", "All the methods share a supercell and k-point that needn't have the host's symmetry. Where an unpaired electron has nearly equal orbitals to choose from, that can pick one or turn the dipole."], "host_crystal": {"space_group": "C2/m", "a_b_c_Å": {"HSE06": [11.802, 2.908, 5.615], "DD-r²SCAN": [11.706, 2.886, 5.578], "r²SCAN": [11.809, 2.91, 5.621]}, "β_in_HSE06_degrees": 104.1, "volume_per_atom_Å3": {"HSE06": 9.35, "DD-r²SCAN": 9.14, "r²SCAN": 9.37}, "bulk_modulus_GPa": {"HSE06": 203, "DD-r²SCAN": 219, "r²SCAN": 203}, "elastic_constants_in_HSE06_GPa": {"C11": 295, "C12": 123, "C13": 148, "C15": -30, "C22": 427, "C23": 72, "C25": 16, "C33": 443, "C35": 16, "C44": 81, "C46": 23, "C55": 112, "C66": 132}, "band_gap_eV": {"HSE06": 6.6, "DD-r²SCAN": 8.9, "r²SCAN": 5.57}, "gap_under_pressure_meV_per_GPa": {"HSE06": 45.4, "DD-r²SCAN": 45.2, "r²SCAN": 44.9}, "dipole_to_add_per_unit_charge_for_the_conduction_band_in_HSE06_eV": [8.7, 9.1, 10.5, 0.0, -1.7, 0.0]}, "states": [{"charge": 2, "net_spin_μB": 0, "structure_in_HSE06": {"point_group_within_0.1_Å": "1", "in_words": "One Si has 3 O at 1.62 to 1.65 Å and 1 N at 1.80 Å, and lies on a site of Al, which in the perfect crystal has 4 neighbours at a mean 1.76 Å. One N has 1 O at 1.54 Å, 1 Si at 1.80 Å and 2 Al at 1.95 to 2.06 Å, and lies 0.53 Å from a site of O, which in the perfect crystal has 3 neighbours at a mean 1.79 Å. The host's other largest moves are O by 0.64 Å.", "nearest_atoms_Å": ["N 0.42 0.71 0.35", "Si -0.42 -0.71 -0.35", "O 0.13 0.74 1.86", "O -0.72 -0.60 -1.94", "O 0.46 -2.07 -0.15", "O -1.70 -0.72 0.70", "Al -0.46 2.28 -0.40", "Al 2.48 0.77 0.20"]}, "Bader_charges_and_volumes_in_HSE06": "Si +3.26 e and 3.0 Å³; N -1.37 e and 12.2 Å³; the perfect host's Al +2.58 e and 3.3 Å³; the perfect host's O -1.72 e and 13.4 Å³", "elastic_dipole_eV": {"HSE06": [10.4, 5.6, -11.4, -1.1, 2.5, 0.5], "DD-r²SCAN": [11.2, 5.8, -12.3, -1.2, 2.6, 0.5], "r²SCAN": [10.0, 5.7, -11.1, -1.1, 2.3, 0.4]}, "relaxation_volume_Å3": {"HSE06": 2.6, "DD-r²SCAN": 2.5, "r²SCAN": 2.5}, "relaxation_volume_with_the_Fermi_level_at_the_conduction_band_Å3": {"HSE06": 17.2, "DD-r²SCAN": 17.0, "r²SCAN": 16.9}, "slopes_of_the_formation_energy": {"meV_per_%_of_biaxial_strain": {"(0 0 1)": {"HSE06": -223, "DD-r²SCAN": -238, "r²SCAN": -217}}, "meV_per_%_of_strain_under_uniaxial_stress": {"[1 0 0]": {"HSE06": -134, "DD-r²SCAN": -144, "r²SCAN": -128}}}}, {"charge": 1, "net_spin_μB": 1, "structure_in_HSE06": {"point_group_within_0.04_Å": "1", "in_words": "One Si has 3 O at 1.64 to 1.66 Å and 1 N at 1.72 Å, and lies on a site of Al, which in the perfect crystal has 4 neighbours at a mean 1.76 Å. One N has 1 Si at 1.72 Å and 2 Al at 1.86 to 1.97 Å, and lies on a site of O, which in the perfect crystal has 3 neighbours at a mean 1.79 Å. The largest moments, in μB, are 0.71 on N.", "nearest_atoms_Å": ["N 0.46 0.71 0.15", "Si -0.46 -0.71 -0.15", "O 0.42 -2.07 0.11", "O -0.83 -0.68 -1.75", "O -1.68 -0.70 0.98", "Al -0.50 2.28 -0.15", "Al 2.40 0.78 0.48"]}, "Bader_charges_and_volumes_in_HSE06": "Si +3.27 e and 2.9 Å³; N -1.71 e and 14.0 Å³", "elastic_dipole_eV": {"HSE06": [1.7, 2.2, -3.5, 0.0, 2.2, 0.1], "DD-r²SCAN": [1.8, 2.4, -3.5, 0.0, 2.2, 0.2], "r²SCAN": [1.5, 2.1, -3.7, 0.0, 2.0, 0.1]}, "relaxation_volume_Å3": {"HSE06": 0.4, "DD-r²SCAN": 0.5, "r²SCAN": 0.3}, "relaxation_volume_with_the_Fermi_level_at_the_conduction_band_Å3": {"HSE06": 7.7, "DD-r²SCAN": 7.7, "r²SCAN": 7.5}, "slopes_of_the_formation_energy": {"meV_per_%_of_biaxial_strain": {"(0 0 1)": {"HSE06": -61, "DD-r²SCAN": -64, "r²SCAN": -59}}, "meV_per_%_of_strain_under_uniaxial_stress": {"[1 0 0]": {"HSE06": -29, "DD-r²SCAN": -31, "r²SCAN": -28}}}}, {"charge": 0, "net_spin_μB": 0, "structure_in_HSE06": {"point_group_within_0.1_Å": "m", "in_words": "One Si has 3 O at 1.67 Å and 1 N at 1.67 Å, and lies on a site of Al, which in the perfect crystal has 4 neighbours at a mean 1.76 Å. One N has 1 Si at 1.67 Å and 3 Al at 1.93 to 1.99 Å, and lies on a site of O, which in the perfect crystal has 4 neighbours at a mean 1.93 Å.", "nearest_atoms_Å": ["Si 0.61 0.00 -0.57", "N -0.61 0.00 0.57", "O 0.27 0.00 -2.21", "O 1.54 1.37 -0.37", "O 1.54 -1.37 -0.37", "Al -2.44 0.00 -0.02", "Al -0.80 1.42 1.95", "Al -0.80 -1.42 1.95"]}, "Bader_charges_and_volumes_in_HSE06": "Si +3.25 e and 3.0 Å³; N -2.39 e and 14.4 Å³", "elastic_dipole_eV": {"HSE06": [1.3, -1.6, -2.9, 0.0, 1.1, 0.0], "DD-r²SCAN": [1.4, -1.5, -3.0, 0.0, 1.1, 0.0], "r²SCAN": [1.3, -1.5, -2.9, 0.0, 1.1, 0.0]}, "relaxation_volume_Å3": {"HSE06": -0.5, "DD-r²SCAN": -0.4, "r²SCAN": -0.5}, "slopes_of_the_formation_energy": {"meV_per_%_of_biaxial_strain": {"(0 0 1)": {"HSE06": -14, "DD-r²SCAN": -17, "r²SCAN": -15}}, "meV_per_%_of_strain_under_uniaxial_stress": {"[1 0 0]": {"HSE06": -30, "DD-r²SCAN": -31, "r²SCAN": -29}}}}], "levels": [{"transition": "(+2/+1)", "notes": ["In r²SCAN it lies outside the gap."], "above_the_valence_band_eV": {"HSE06": 0.5, "DD-r²SCAN": 1.27, "r²SCAN": -0.57}, "growth_of_its_distance_from_the_valence_band_meV_per_GPa": {"HSE06": -14, "DD-r²SCAN": -13, "r²SCAN": -14}, "growth_of_its_distance_from_the_conduction_band_meV_per_GPa": {"HSE06": 59, "DD-r²SCAN": 58, "r²SCAN": 59}}, {"transition": "(+1/0)", "notes": ["These charges' lowest forms are different centres, on unlike sites, along unlike axes or with their parts exchanged. So this level and its shifts hold only if the defect can move from one to the other."], "above_the_valence_band_eV": {"HSE06": 1.66, "DD-r²SCAN": 2.9, "r²SCAN": 0.92}, "growth_of_its_distance_from_the_valence_band_meV_per_GPa": {"HSE06": -6, "DD-r²SCAN": -6, "r²SCAN": -5}, "growth_of_its_distance_from_the_conduction_band_meV_per_GPa": {"HSE06": 51, "DD-r²SCAN": 51, "r²SCAN": 50}}], "agreement_of_the_methods": "Each of the defect's volumes and slopes has 3 methods. Of the 13 that aren't close to zero, they agree on every sign, and their range is a median 7% of the largest size. They agree on the order of the charges' volumes.", "series_in_HSE06": {"hydrostatic_pressure": {"volume_change_%": [-1.5, 0.0, 1.5], "pressure_GPa": [3.14, 0.0, -2.96], "band_gap_eV": [6.74, 6.601, 6.464], "charge_+2": {"change_in_formation_energy_meV": [49, 0, -50], "the_same_at_the_conduction_band_meV": [327, 0, -324], "mean_distance_from_Si_to_its_3_nearest_O_Å": [1.632, 1.636, 1.639], "mean_distance_from_N_to_its_1_nearest_O_Å": [1.54, 1.543, 1.545]}, "charge_+1": {"change_in_formation_energy_meV": [8, 0, -9], "the_same_at_the_conduction_band_meV": [147, 0, -146], "mean_distance_from_Si_to_its_3_nearest_O_Å": [1.643, 1.646, 1.65], "mean_distance_from_N_to_its_1_nearest_Si_Å": [1.714, 1.719, 1.724]}, "charge_0": {"change_in_formation_energy_meV": [-10, 0, 10], "mean_distance_from_Si_to_its_3_nearest_O_Å": [1.665, 1.669, 1.673], "mean_distance_from_N_to_its_1_nearest_Si_Å": [1.666, 1.672, 1.679]}, "(+2/+1)_above_the_valence_band_eV": [0.457, 0.498, 0.539], "(+1/0)_between_different_centres_above_the_valence_band_eV": [1.642, 1.659, 1.678]}, "biaxial_strain_on_(0 0 1)": {"strain_%": [-2.0, -1.0, 0.0, 1.0, 2.0], "stress_GPa": [-8.42, -4.26, 0.0, 4.25, 8.42], "volume_change_per_unit_strain": 1.5, "band_gap_eV": [6.832, 6.719, 6.601, 6.475, 6.341], "rise_of_the_valence_top_beyond_its_mean_slope_meV": [-4, 0, 0, 0, -1], "charge_+2": {"change_in_formation_energy_meV": [445, 221, 0, -221, -439], "the_same_at_the_conduction_band_meV": [908, 458, 0, -472, -958], "mean_distance_from_Si_to_its_3_nearest_O_Å": [1.631, 1.634, 1.636, 1.638, 1.641], "mean_distance_from_N_to_its_1_nearest_O_Å": [1.545, 1.543, 1.543, 1.542, 1.541]}, "charge_+1": {"change_in_formation_energy_meV": [111, 59, 0, -62, -128], "the_same_at_the_conduction_band_meV": [342, 178, 0, -188, -387], "mean_distance_from_Si_to_its_3_nearest_O_Å": [1.642, 1.644, 1.646, 1.649, 1.651], "mean_distance_from_N_to_its_1_nearest_Si_Å": [1.704, 1.711, 1.719, 1.727, 1.736]}, "charge_0": {"change_in_formation_energy_meV": [40, 17, 0, -12, -22], "mean_distance_from_Si_to_its_3_nearest_O_Å": [1.661, 1.665, 1.669, 1.673, 1.677], "mean_distance_from_N_to_its_1_nearest_Si_Å": [1.663, 1.668, 1.672, 1.677, 1.683]}, "(+2/+1)_above_the_valence_band_eV": [0.164, 0.336, 0.498, 0.656, 0.809], "(+1/0)_between_different_centres_above_the_valence_band_eV": [1.588, 1.617, 1.659, 1.709, 1.765]}, "uniaxial_stress_along_[1 0 0]": {"strain_%": [-1.0, 0.0, 1.0], "stress_GPa": [-2.06, 0.0, 2.1], "volume_change_per_unit_strain": 0.44, "band_gap_eV": [6.627, 6.601, 6.574], "charge_+2": {"change_in_formation_energy_meV": [133, 0, -134], "the_same_at_the_conduction_band_meV": [186, 0, -187], "mean_distance_from_Si_to_its_3_nearest_O_Å": [1.635, 1.636, 1.637], "mean_distance_from_N_to_its_1_nearest_O_Å": [1.544, 1.543, 1.541]}, "charge_+1": {"change_in_formation_energy_meV": [29, 0, -31], "the_same_at_the_conduction_band_meV": [55, 0, -57], "mean_distance_from_Si_to_its_3_nearest_O_Å": [1.646, 1.646, 1.647], "mean_distance_from_N_to_its_1_nearest_Si_Å": [1.717, 1.719, 1.72]}, "charge_0": {"change_in_formation_energy_meV": [30, 0, -29], "mean_distance_from_Si_to_its_3_nearest_O_Å": [1.669, 1.669, 1.669], "mean_distance_from_N_to_its_1_nearest_Si_Å": [1.67, 1.672, 1.675]}, "(+2/+1)_above_the_valence_band_eV": [0.393, 0.498, 0.601], "(+1/0)_between_different_centres_above_the_valence_band_eV": [1.661, 1.659, 1.661]}}, "run_times": ["HSE06 relaxation and search for lower states of the perfect supercell, in the DFT code (190 atoms): 25 s on one H200.", "HSE06 relaxation and search for lower states, in the DFT code, 3 runs (190 atoms): 26 to 31 s each on one H100.", "HSE06 relaxations and searches for lower states under strain of the perfect supercell, in the DFT code, 3 runs (190 atoms): 43 to 73 s each on one H200.", "HSE06 relaxations and searches for lower states under strain, in the DFT code, 3 runs (190 atoms): 145 to 159 s each on one H100.", "DD-r²SCAN relaxation and search for lower states of the perfect supercell, in the DFT code (190 atoms): 34 s on one H200.", "DD-r²SCAN relaxation and search for lower states, in the DFT code, 3 runs (190 atoms): 35 to 37 s each on one H100.", "r²SCAN relaxation and search for lower states of the perfect supercell, in the DFT code (190 atoms): 121 s on 8 vCPUs (AMD EPYC).", "r²SCAN relaxation and search for lower states, in the DFT code, 3 runs (190 atoms): 237 to 461 s each on 8 vCPUs (AMD EPYC 9755, Intel Xeon)."]}